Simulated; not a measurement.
{"material": "amorphous Si₅₄Mg₄₀Ti₆ oxynitride with 25% N", "family": "silicate, aluminate and oxynitride glasses", "design": {"Al": 0, "Mg": 40, "Sr": 0, "La": 0, "Y": 0, "Sc": 0, "Ta": 0, "Ti": 6, "nitrogen": 25}, "nominal_atomic_percent": {"Si": 22.29, "Mg": 16.51, "Ti": 2.48, "O": 44.04, "N": 14.68}, "method": "One small cell of this glass, which a learned potential quenched from the melt. r²SCAN in the DFT code relaxed the atoms without spin, in a cell whose volume the potential had set, and HSE06 was run on the result. A gap lies between a cell's highest filled and lowest empty levels at Γ, so tail and defect states count. The formation energy is from the elements' crystals and O₂ and N₂ molecules, with no correction. The quench is many orders of magnitude faster than any real melt's, and the glass has no hydrogen or pores, so a deposited film may be denser or lighter. This composition may crystallise, unmix or lose nitrogen when it is really melted.", "check_against_measurements": "None of these values has been checked against measurements.", "atoms_in_the_cell": {"Mg": 13, "N": 12, "O": 35, "Si": 18, "Ti": 2}, "shows_crystalline_order": false, "formation_energy_ev_per_atom": -2.411, "r2scan_gap_ev": 2.483, "hse06_gap_ev": 3.667, "relaxation": {"converged": true, "steps": 9, "energy_change_ev": -0.097, "largest_force_left_ev_per_angstrom": 0.046}, "structure_from_the_learned_potential": {"cubic_cell_side_angstrom": 9.939, "positions_angstrom": {"Mg": [[3.023, 2.01, 9.328], [7.494, 8.278, 3.907], [4.664, 2.978, 5.834], [8.295, 2.882, 0.676], [3.597, 6.332, 5.9], [3.398, 8.743, 1.143], [6.304, 4.812, 8.849], [3.129, 9.527, 7.568], [3.157, 8.717, 4.226], [9.188, 4.168, 7.451], [9.672, 0.369, 3.403], [2.961, 1.785, 2.881], [6.266, 7.793, 0.389]], "N": [[1.55, 0.584, 6.746], [8.715, 3.968, 4.079], [2.48, 5.367, 1.516], [6.007, 1.924, 2.517], [9.533, 4.507, 0.715], [0.225, 5.392, 6.082], [8.585, 0.401, 6.769], [6.397, 1.887, 5.668], [2.08, 3.813, 8.93], [5.655, 8.55, 8.277], [3.874, 8.414, 6.077], [9.73, 0.064, 8.865]], "O": [[4.099, 9.842, 2.783], [8.992, 2.052, 2.412], [6.388, 3.276, 0.171], [7.885, 6.303, 4.816], [9.34, 8.327, 3.376], [6.039, 4.277, 4.764], [0.48, 5.912, 3.421], [3.836, 2.461, 1.136], [4.308, 5.297, 9.296], [1.294, 1.846, 0.46], [7.355, 6.171, 9.864], [6.582, 8.924, 5.645], [9.633, 6.019, 8.504], [0.411, 8.064, 6.945], [7.042, 0.812, 9.066], [3.018, 6.562, 4.074], [1.75, 0.196, 3.964], [8.735, 2.642, 8.583], [5.671, 6.573, 6.17], [3.118, 2.137, 4.925], [6.597, 8.908, 2.263], [5.072, 4.635, 1.868], [2.264, 6.293, 7.688], [0.351, 9.673, 1.51], [3.908, 4.508, 6.849], [9.505, 7.277, 0.857], [1.404, 3.204, 2.713], [2.354, 9.559, 9.61], [1.817, 7.791, 2.235], [4.53, 7.164, 1.119], [5.132, 9.925, 0.548], [7.297, 4.765, 7.092], [4.391, 1.098, 8.216], [7.889, 0.524, 4.152], [0.382, 2.068, 4.77]], "Si": [[5.429, 8.196, 6.626], [0.932, 0.332, 0.102], [7.316, 0.495, 5.666], [0.185, 9.663, 7.209], [0.653, 6.488, 7.249], [5.329, 3.074, 1.39], [5.56, 0.178, 8.883], [1.998, 6.226, 2.891], [8.967, 5.953, 0.088], [0.204, 8.131, 2.027], [9.902, 2.964, 3.422], [1.767, 1.27, 5.24], [4.075, 5.625, 1.017], [8.452, 1.085, 8.336], [5.599, 0.245, 2.157], [6.74, 5.411, 5.706], [3.077, 4.886, 8.192], [9.367, 5.449, 4.619]], "Ti": [[7.101, 2.639, 4.085], [1.331, 3.872, 0.773]]}}, "structure_relaxed_by_dft": {"cubic_cell_side_angstrom": 9.939, "positions_angstrom": {"Mg": [[3.022, 2.047, 9.286], [7.499, 8.229, 3.915], [4.647, 2.996, 5.811], [8.279, 2.908, 0.674], [3.598, 6.336, 5.901], [3.393, 8.708, 1.124], [6.303, 4.803, 8.828], [3.117, 9.511, 7.56], [3.156, 8.699, 4.216], [9.222, 4.157, 7.478], [9.684, 0.402, 3.396], [2.952, 1.777, 2.855], [6.255, 7.785, 0.36]], "N": [[1.564, 0.615, 6.75], [8.721, 3.95, 4.123], [2.462, 5.351, 1.501], [5.988, 1.909, 2.524], [9.524, 4.529, 0.724], [0.253, 5.4, 6.099], [8.585, 0.434, 6.77], [6.371, 1.887, 5.674], [2.047, 3.837, 8.925], [5.689, 8.546, 8.261], [3.886, 8.418, 6.068], [9.725, 0.07, 8.871]], "O": [[4.072, 9.824, 2.745], [8.977, 2.077, 2.396], [6.378, 3.286, 0.173], [7.904, 6.305, 4.821], [9.342, 8.369, 3.405], [6.043, 4.28, 4.773], [0.458, 5.912, 3.421], [3.849, 2.449, 1.102], [4.307, 5.28, 9.31], [1.326, 1.832, 0.452], [7.348, 6.16, 9.85], [6.602, 8.925, 5.617], [9.655, 6.07, 8.527], [0.442, 8.092, 6.933], [7.027, 0.846, 9.065], [3.007, 6.538, 4.071], [1.766, 0.175, 3.974], [8.755, 2.646, 8.614], [5.694, 6.566, 6.172], [3.114, 2.144, 4.907], [6.589, 8.912, 2.317], [5.067, 4.62, 1.879], [2.281, 6.321, 7.682], [0.362, 9.675, 1.517], [3.905, 4.518, 6.866], [9.424, 7.298, 0.913], [1.404, 3.204, 2.71], [2.342, 9.511, 9.602], [1.795, 7.77, 2.247], [4.542, 7.141, 1.133], [5.159, 9.863, 0.535], [7.322, 4.767, 7.094], [4.383, 1.076, 8.221], [7.906, 0.614, 4.172], [0.377, 2.023, 4.729]], "Si": [[5.438, 8.194, 6.611], [0.948, 0.318, 0.102], [7.314, 0.502, 5.67], [0.193, 9.693, 7.209], [0.662, 6.517, 7.259], [5.329, 3.062, 1.391], [5.563, 0.169, 8.872], [1.981, 6.196, 2.889], [8.961, 5.975, 0.089], [0.197, 8.141, 2.052], [9.903, 2.968, 3.414], [1.774, 1.266, 5.227], [4.066, 5.603, 1.03], [8.45, 1.093, 8.342], [5.58, 0.237, 2.153], [6.764, 5.405, 5.711], [3.059, 4.904, 8.202], [9.378, 5.426, 4.642]], "Ti": [[7.094, 2.611, 4.09], [1.307, 3.863, 0.75]]}}, "run_times": ["a learned potential's quench at 7 K/ps in LAMMPS, 4 melts to a run, 4 runs (395 to 397 atoms): 3,878 to 3,921 s each on 4 vCPUs (AMD EPYC).", "a learned potential's quench of 6 small cells in LAMMPS (80 atoms): 218 s on 4 vCPUs (AMD EPYC).", "r²SCAN relaxation, 6 runs (80 to 82 atoms): 19 to 42 s each on 16 vCPUs (AMD EPYC, Intel Xeon).", "r²SCAN single point, 6 runs (80 to 82 atoms): 6 to 24 s each on 16 vCPUs (AMD EPYC, Intel Xeon).", "HSE06 single point, 6 runs (80 to 82 atoms): 14 to 31 s each on 16 vCPUs (AMD EPYC, Intel Xeon)."]}